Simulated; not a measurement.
{"reaction": "Si(CH3)3(OCH3) + B(OH)(OSiH3)2 → Si(CH3)3(OB(OSiH3)2) + CH3OH", "site": "B(OH)(OSiH3)2 stands for boron's hydroxyl. The surface is silica.", "what": "Exchange. It breaks Si–O and H–O, and makes Si–O and H–O.", "about": "In area-selective deposition, unwanted growth often starts at a few sites or flaws of the surface that should stay bare. This is one first reaction at such a site, of a precursor, a fragment of one, an inhibitor, a co-reactant or a by-product. The second reactant is a small molecule that stands for one site of a surface, and its other groups only cap the bonds that would go on into the solid. It's free in the gas, so it lacks the solid's stiffness, crowding and neighbouring sites, and a cap that bends round and binds can set a value or a trend. Each molecule is taken as a monomer, though some dimerise, as many of Al's do. The entropies and rates are those of two free molecules, so they don't give a chance of sticking to a surface. The reaction was listed by rule, so the same pair may react faster in another way, and its molecules may never have been made. A complex may be held by a cap, and needn't be the lowest. Formulas show which atoms were joined at the start, and no multiple bonds.", "method": {"program": "PySCF 2.15.1, in Gaussian basis sets with density fitting. Elements beyond Kr have scalar-relativistic core potentials, and lighter ones no relativity.", "search": "The learned potential OrbMol-v2 searched each molecule's shapes, conformers and spins. It sought the path from random guesses with the bonds half made, and by drawing the free molecules together, and followed each saddle down on both sides. Isomers of one complex are taken to interconvert freely.", "structures": "The lowest few forms of each molecule and the lowest path's saddles were relaxed in ωB97X-D3(BJ), in def2-TZVP with def2-SVP on C and H. So were that path's intermediates, and the reactants' complex and the deepest one where the potential binds them by over 34 kJ/mol, in one whole spin. That functional also gave the harmonic vibrations (by finite differences), the dipoles, the Mayer bond orders and the Hirshfeld charges, whose free atoms are spherical, spin-restricted Hartree–Fock ones.", "energies": "Single points on those structures in def2-TZVPD, with no counterpoise correction. ωB97M-V is the main method, and each molecule has the spin that is lowest in it. Open shells are unrestricted, and so is a singlet saddle, pair's complex or molecule with a partly filled d shell, where ωB97X-D3(BJ) finds that lower. Those states were tested for stability only in that functional, from which the others start. The d⁰ molecules of Cr, Ru and Os were tested too, unless a doubt says otherwise, but are taken as open shells only where all four functionals prefer that by 8 kJ/mol or more, since exact exchange favours it. Other singlet molecules are restricted and untested. r²SCAN has no exact exchange, and usually puts barriers too low. Spin–orbit coupling is left out, but for the levels of free O, OH and halogen atoms, which are from separate first-order PBE0 runs in our DFT code.", "thermal_terms": "Ideal gases at 1 bar, of rigid rotors with unscaled harmonic vibrations, each in one conformer. The entropy of modes under about 100 cm⁻¹ is damped by Grimme's formula. All the methods share these terms.", "rates": "Transition-state theory from the free reactants over each saddle, with Eckart's tunnelling. That is in series with their meeting, as hard spheres 5 Å across, and with the products' parting, by detailed balance with such a meeting (or for a single product, with its falling apart at kT/h). They're forward rates, in the limit of high pressure, with any complex in a steady state. An error of 10 kJ/mol changes one eightfold at 300 °C. The shared entropies' error can be tenfold too, and isn't in the spread."}, "known_errors": ["Against measurements on small molecules, ωB97M-V missed three of our five marks. Its reaction enthalpies are off by 7 kJ/mol on average (8%) in 27 cases with no transition metal, which passed, and by 20 (24%) in 14 with one, which missed. Its 16 rates of abstraction are off threefold on average, which passed. Its 12 other rates are off twentyfold, and their changes between like cases by 106%, which missed. The worst are its only two of transition metals: Ti(NMe2)4 with NH3 is ten million times too slow, for no known reason, and Fe(CO)4 with H2, which changes spin, 20,000 times too fast. Its 20 activation energies are off by 7 kJ/mol (42%), which missed. In that order CCSD(T), which lacks that Ti case, is off by 6%, 16%, elevenfold, eightfold and 21%. Four more cases have no calculated rate. Nearly all the rates are of silanes and germanes, and none is of Mo, W, Ru, Rh or Ir, nor of an exchange between centres, a silylation, an addition to an oxo or a transfer of O.", "In 47 random cases with a rate, most of them small, a separate search from other random starts gave one over ten times higher in 1 (2%), by 300,000 times, and over ten times lower in 2.", "DFT refines only the potential's lowest saddle for a stage, unless that fails. ", "No site's model was checked against a measurement on a surface. So a small difference between two sites may be chance."], "molecules": {"Si(CH3)3(OCH3)": {"spin": "singlet", "reacting_bonds": ["Si–O 1.66 Å, order 1.12"], "charges_e": ["Si +0.43"], "dipole_D": 1.14, "symmetry_number": 1}, "B(OH)(OSiH3)2": {"spin": "singlet", "reacting_bonds": ["H–O 0.96 Å, order 0.91"], "dipole_D": 0.68, "symmetry_number": 1}, "Si(CH3)3(OB(OSiH3)2)": {"spin": "singlet", "reacting_bonds": ["Si–O 1.68 Å, order 1.01"], "charges_e": ["Si +0.46"], "dipole_D": 1.12, "symmetry_number": 1}, "CH3OH": {"spin": "singlet", "reacting_bonds": ["H–O 0.96 Å, order 0.98"], "dipole_D": 1.78, "symmetry_number": 1}}, "reaction_enthalpy_at_298_K_kJ_mol": {"ωB97M-V": -10.1, "PW6B95-D3(BJ)": -11.1, "PBE0-D3(BJ)": -10.5, "r²SCAN-D4": -9.5, "range": "1.6 kJ/mol, 16% of their mean size", "signs": "agree"}, "of_which_zero_point_kJ_mol": -1.2, "reaction_entropy_at_298_K_J_mol_K": -18.1, "ωB97M-V_reaction_free_energy_at_1_bar_kJ_mol": {"100 °C": -2.9, "200 °C": -0.5, "300 °C": 2.0, "400 °C": 4.6}, "paths": [{"whole_spin": "singlet", "tries": 224, "path": "The lowest found. A lower one may exist.", "stages": [{"saddle_between": "the reactants' complex and the products' complex, by descents on the potential, whose saddle is like this one", "imaginary_mode_cm-1": "187i", "enthalpy_over_the_free_reactants_at_298_K_kJ_mol": {"ωB97M-V": 103.4, "PW6B95-D3(BJ)": 106.5, "PBE0-D3(BJ)": 104.0, "r²SCAN-D4": 101.2, "range": "5.3 kJ/mol, 5% of their mean size", "signs": "agree"}, "of_which_zero_point_kJ_mol": 3.0, "entropy_at_298_K_J_mol_K": -199.8, "parting": ["Si–O 1.88 Å, order 0.69", "H–O 1.45 Å, order 0.17"], "forming": ["Si–O 2.08 Å, order 0.48", "H–O 1.03 Å, order 0.77"], "charge_on_the_first_reactants_atoms_e": 0.19, "structure_Å": "C 0.00 0.00 0.00; H 0.70 0.63 -0.57; H 0.46 -0.98 0.20; H -0.93 -0.14 -0.57; O -0.32 0.68 1.22; Si 0.84 0.80 2.69; C 1.59 -0.80 3.32; H 1.23 -1.03 4.33; H 1.28 -1.63 2.67; H 2.69 -0.75 3.31; C 2.23 1.47 1.58; H 3.08 1.75 2.23; H 2.63 0.73 0.86; H 1.94 2.37 1.02; C 0.50 2.25 3.81; H 0.19 1.91 4.81; H 1.38 2.91 3.90; H -0.33 2.84 3.39; O -1.01 0.03 3.25; H -1.04 0.23 1.82; B -1.56 -0.38 4.39; O -2.85 -0.92 4.41; Si -3.79 -1.07 3.07; H -4.11 0.26 2.49; H -3.12 -1.88 2.02; H -5.05 -1.74 3.48; O -0.90 -0.32 5.60; Si -1.50 -0.80 7.06; H -2.72 -0.04 7.43; H -1.80 -2.26 7.06; H -0.43 -0.53 8.06"}], "lowest_complexes_found": [{"what": "the reactants' complex", "enthalpy_over_the_free_reactants_at_298_K_kJ_mol": {"ωB97M-V": -34.4, "PW6B95-D3(BJ)": -32.4, "PBE0-D3(BJ)": -36.1, "r²SCAN-D4": -35.4, "range": "3.7 kJ/mol, 11% of their mean size", "signs": "agree"}, "entropy_at_298_K_J_mol_K": -161.9, "parting": ["Si–O 1.68 Å, order 0.98", "H–O 0.98 Å, order 0.89"], "forming": ["Si–O 3.84 Å, order 0.00", "H–O 1.75 Å, order 0.07"], "charge_on_the_first_reactants_atoms_e": 0.11}]}], "rates": {"°C": [100, 200, 300, 400], "log10_rate_constant_cm3_per_molecule_and_s": {"ωB97M-V": [-31.4, -28.3, -26.2, -24.7], "PW6B95-D3(BJ)": [-31.8, -28.6, -26.5, -25.0], "PBE0-D3(BJ)": [-31.5, -28.3, -26.3, -24.8], "r²SCAN-D4": [-31.1, -28.0, -26.0, -24.6], "range": [0.7, 0.6, 0.5, 0.4]}, "ωB97M-V_log10_chance_per_collision": [-21.9, -18.8, -16.8, -15.3], "ωB97M-V_limited_at_300_°C_by": "a saddle", "ωB97M-V_tunnelling_factor_at_the_highest_saddle": [1.0, 1.0, 1.0, 1.0]}, "run_times": ["search over shapes, conformers and spins, with the learned potential OrbMol-v2, 3 runs (6 to 18 atoms): 12 to 51 s each on 4 vCPUs (AMD EPYC).", "ωB97X-D3(BJ) relaxations and vibrations, and single points in four functionals, in PySCF, 2 runs (13 to 18 atoms): 347 to 464 s each on 8 vCPUs (AMD EPYC).", "search over shapes, conformers and spins, with the learned potential OrbMol-v2 (25 atoms): 72 s on 16 vCPUs (Intel Xeon).", "ωB97X-D3(BJ) relaxations and vibrations, and single points in four functionals, in PySCF (25 atoms): 2,325 s on 16 vCPUs (AMD EPYC).", "ωB97X-D3(BJ) relaxations and vibrations, and single points in four functionals, in PySCF (6 atoms): 31 s on 4 vCPUs (AMD EPYC).", "search for a reaction's path, with the learned potential OrbMol-v2, 2 runs (31 atoms): 925 to 1,752 s each on 16 vCPUs (AMD EPYC, Intel Xeon).", "ωB97X-D3(BJ) saddle search and vibrations, and single points in four functionals, in PySCF (31 atoms): 3,308 s on 16 vCPUs (AMD EPYC).", "ωB97X-D3(BJ) relaxation of a complex, its vibrations, and single points in four functionals, in PySCF (31 atoms): 4,244 s on 16 vCPUs (AMD EPYC)."]}